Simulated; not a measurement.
{"reaction": "TaCl5 + Al(CH3)3 → Ta(CH3)Cl4 + Al(CH3)2Cl", "what": "Exchange of ligands in the gas: Cl on Ta changes places with CH3 on the Al of Al(CH3)3.", "about": "One reaction of two uncharged molecules in the gas. The first is a precursor for atomic layer or chemical vapour deposition, a fragment of one or the product of its earlier exchanges, and the other a co-reactant, etchant, by-product or radical that it may meet. Such reactions run where doses overlap, and are only analogues of those on a surface. The reaction was listed by rule, so the same pair may react faster in another way, and its molecules may never have been made. Each is taken as a monomer, though some, such as BH3 and many of Al's, dimerise. Formulas show which atoms are joined, and no multiple bonds.", "method": {"program": "PySCF 2.15.1, in Gaussian basis sets with density fitting. Elements beyond Kr have scalar-relativistic core potentials, and lighter ones no relativity.", "search": "The learned potential OrbMol-v2 searched each molecule's shapes, conformers and spins. It sought the path from random guesses with the bonds half made, and by drawing the free molecules together, and followed each saddle down on both sides. Isomers of one complex are taken to interconvert freely.", "structures": "The lowest few forms of each molecule and the lowest path's saddles were relaxed in ωB97X-D3(BJ), in def2-TZVP with def2-SVP on C and H. So were that path's intermediates, and the reactants' complex and the deepest one where the potential binds them by over 34 kJ/mol, in one whole spin. That functional also gave the harmonic vibrations (by finite differences), the dipoles, the Mayer bond orders and the Hirshfeld charges, whose free atoms are spherical, spin-restricted Hartree–Fock ones.", "energies": "Single points on those structures in def2-TZVPD, with no counterpoise correction. ωB97M-V is the main method, and each molecule has the spin that is lowest in it. Open shells are unrestricted, and so is a singlet saddle, pair's complex or molecule with a partly filled d shell, where ωB97X-D3(BJ) finds that lower. Those states were tested for stability only in that functional, from which the others start. The d⁰ molecules of Cr, Ru and Os were tested too, unless a doubt says otherwise, but are taken as open shells only where all four functionals prefer that by 8 kJ/mol or more, since exact exchange favours it. Other singlet molecules are restricted and untested. r²SCAN has no exact exchange, and usually puts barriers too low. Spin–orbit coupling is left out, but for the levels of free O, OH and halogen atoms, which are from separate first-order PBE0 runs in our DFT code.", "CCSD(T)": "On restricted Hartree–Fock orbitals with a frozen core, in def2-TZVPP, plus MP2's change on going to def2-QZVPP. It isn't extrapolated to a complete basis. Transition metals' outer s and p shells, and the d shells of Ga to Br and In to I, are correlated in these valence bases with no counterpoise correction, which overbinds their saddles and complexes (by up to 26 kJ/mol, or 39%, in a few tests in MP2).", "thermal_terms": "Ideal gases at 1 bar, of rigid rotors with unscaled harmonic vibrations, each in one conformer. The entropy of modes under about 100 cm⁻¹ is damped by Grimme's formula. All the methods share these terms.", "rates": "Transition-state theory from the free reactants over each saddle, with Eckart's tunnelling. That is in series with their meeting, as hard spheres 5 Å across, and with the products' parting, by detailed balance with such a meeting (or for a single product, with its falling apart at kT/h). They're forward rates, in the limit of high pressure, with any complex in a steady state. An error of 10 kJ/mol changes one eightfold at 300 °C. The shared entropies' error can be tenfold too, and isn't in the spread."}, "known_errors": ["Against measurements on small molecules, ωB97M-V missed three of our five marks. Its reaction enthalpies are off by 7 kJ/mol on average (8%) in 27 cases with no transition metal, which passed, and by 20 (24%) in 14 with one, which missed. Its 16 rates of abstraction are off threefold on average, which passed. Its 12 other rates are off twentyfold, and their changes between like cases by 106%, which missed. The worst are its only two of transition metals: Ti(NMe2)4 with NH3 is ten million times too slow, for no known reason, and Fe(CO)4 with H2, which changes spin, 20,000 times too fast. Its 20 activation energies are off by 7 kJ/mol (42%), which missed. In that order CCSD(T), which lacks that Ti case, is off by 6%, 16%, elevenfold, eightfold and 21%. Four more cases have no calculated rate. Nearly all the rates are of silanes and germanes, and none is of Mo, W, Ru, Rh or Ir, nor of an exchange between centres, a silylation, an addition to an oxo or a transfer of O.", "In 47 random cases with a rate, most of them small, a separate search from other random starts gave one over ten times higher in 1 (2%), by 300,000 times, and over ten times lower in 2.", "DFT refines only the potential's lowest saddle for a stage, unless that fails. "], "molecules": {"TaCl5": {"spin": "singlet", "reacting_bonds": ["Ta–Cl 2.27 Å, order 1.22"], "charges_e": ["Ta +0.61"], "dipole_D": 0.0, "symmetry_number": 6}, "Al(CH3)3": {"spin": "singlet", "reacting_bonds": ["Al–C 1.96 Å, order 1.05"], "dipole_D": 0.01, "symmetry_number": 6}, "Ta(CH3)Cl4": {"spin": "singlet", "reacting_bonds": ["Ta–C 2.13 Å, order 1.11"], "charges_e": ["Ta +0.63"], "dipole_D": 1.41, "symmetry_number": 2}, "Al(CH3)2Cl": {"spin": "singlet", "reacting_bonds": ["Al–Cl 2.11 Å, order 1.14"], "charges_e": ["Al +0.58"], "dipole_D": 2.18, "symmetry_number": 2}}, "reaction_enthalpy_at_298_K_kJ_mol": {"ωB97M-V": -47.1, "PW6B95-D3(BJ)": -41.2, "PBE0-D3(BJ)": -42.2, "r²SCAN-D4": -40.3, "CCSD(T)": -46.2, "range": "6.8 kJ/mol, 16% of their mean size", "signs": "agree"}, "of_which_zero_point_kJ_mol": 2.4, "reaction_entropy_at_298_K_J_mol_K": 17.3, "ωB97M-V_reaction_free_energy_at_1_bar_kJ_mol": {"100 °C": -53.6, "200 °C": -55.5, "300 °C": -57.5, "400 °C": -59.4}, "paths": [{"whole_spin": "singlet", "tries": 64, "path": "The lowest found. A lower one may exist.", "stages": [{"no_barrier": "On the potential the free reactants can fall together into an intermediate with both the old and the new bonds with no barrier. ωB97X-D3(BJ) single points at 27 places on that approach, from +2 to -115 kJ/mol over those molecules in their lowest spins, show none over 4 kJ/mol, though one between two of them wouldn't show, and that functional and basis tend to bind more than ωB97M-V does."}, {"no_barrier": "On the potential the free products can fall together into an intermediate with both the old and the new bonds with no barrier. ωB97X-D3(BJ) single points at 18 places on that approach, from +2 to -71 kJ/mol over those molecules in their lowest spins, show none over 4 kJ/mol, though one between two of them wouldn't show, and that functional and basis tend to bind more than ωB97M-V does."}], "lowest_complexes_found": [{"what": "the products' complex", "enthalpy_over_the_free_reactants_at_298_K_kJ_mol": {"ωB97M-V": -127.2, "PW6B95-D3(BJ)": -121.2, "PBE0-D3(BJ)": -119.3, "r²SCAN-D4": -113.3, "range": "13.9 kJ/mol, 12% of their mean size", "signs": "agree"}, "entropy_at_298_K_J_mol_K": -166.7, "parting": ["Ta–Cl 2.59 Å, order 0.52", "Al–C 5.08 Å, order 0.00"], "forming": ["Ta–C 2.13 Å, order 1.14", "Al–Cl 2.29 Å, order 0.62"], "other_bonds_between_the_two": ["Cl–Al 2.30 Å, order 0.59"], "charge_on_the_first_reactants_atoms_e": 0.04}, {"what": "an intermediate with both the old and the new bonds", "enthalpy_over_the_free_reactants_at_298_K_kJ_mol": {"ωB97M-V": -82.1, "PW6B95-D3(BJ)": -85.8, "PBE0-D3(BJ)": -82.8, "r²SCAN-D4": -76.9, "range": "8.9 kJ/mol, 11% of their mean size", "signs": "agree"}, "entropy_at_298_K_J_mol_K": -185.6, "parting": ["Ta–Cl 2.53 Å, order 0.59", "Al–C 2.14 Å, order 0.51"], "forming": ["Ta–C 2.35 Å, order 0.69", "Al–Cl 2.25 Å, order 0.62"], "charge_on_the_first_reactants_atoms_e": 0.01}]}], "rates": {"no_saddle": "The methods enter only by the reaction's free energy, so their agreement says nothing of the rate's error.", "°C": [100, 200, 300, 400], "log10_rate_constant_cm3_per_molecule_and_s": {"hard spheres": [-9.5, -9.5, -9.5, -9.4]}, "ωB97M-V_log10_chance_per_collision": [0.0, 0.0, 0.0, 0.0], "ωB97M-V_limited_at_300_°C_by": "the reactants' meeting, so this is only a ceiling, and the need to line up can make the real rate far lower"}, "run_times": ["search over shapes, conformers and spins, with the learned potential OrbMol-v2, 4 runs (6 to 13 atoms): 20 to 28 s each on 4 vCPUs (AMD EPYC).", "ωB97X-D3(BJ) relaxations and vibrations, and single points in four functionals, in PySCF, 2 runs (6 to 9 atoms): 490 to 623 s each on 8 vCPUs (AMD EPYC, Intel Xeon).", "ωB97X-D3(BJ) relaxations and vibrations, and single points in four functionals, in PySCF, 2 runs (10 to 13 atoms): 141 to 320 s each on 4 vCPUs (AMD EPYC).", "search for a reaction's path, with the learned potential OrbMol-v2 (19 atoms): 489 s on 16 vCPUs (AMD EPYC).", "ωB97X-D3(BJ) single points along a path, in PySCF, 2 runs (19 atoms): 534 to 722 s each on 16 vCPUs (AMD EPYC).", "ωB97X-D3(BJ) relaxation of a complex, its vibrations, and single points in four functionals, in PySCF, 2 runs (19 atoms): 2,204 to 2,276 s each on 16 vCPUs (AMD EPYC).", "CCSD(T) in a triple-zeta basis, and MP2 in that and a quadruple-zeta one, in PySCF, 2 runs (6 to 9 atoms): 460 to 1,255 s each on 16 vCPUs (AMD EPYC, Intel Xeon).", "CCSD(T) in a triple-zeta basis, and MP2 in that and a quadruple-zeta one, in PySCF, 2 runs (10 to 13 atoms): 167 to 398 s each on 8 vCPUs (AMD EPYC)."]}